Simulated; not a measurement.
{"series": "Thermal ALD from Ru(Me-amd)2(CO)2 and NH3", "what_changes": "the film or its face", "about": "These values are gathered from the members' own records, and the series may have further members that aren't given here. A pair of members is compared in the methods that have both. The methods disagree on it if two put it in opposite orders, each by more than any stated margin, and it's otherwise too close to tell if one is within that margin. Signs are counted likewise. A percentage is null where the mean size is within the margin. Agreement between methods doesn't show that they're right.", "quantities": [{"quantity": "the lowest temperature at which the film grows, limited or not, in K", "methods_and_checks": ["Our own mean-field simulations of thermal ALD on one face of the film, every 25 °C from 50 to 650 °C, with rate constants from plane-wave DFT: rev-vdW-DF2's structures and vibrations, and each functional's single points. Doses are 10 Pa of the precursor for 2 s and 100 Pa of each co-reactant for 10 s. optB88-vdW is close kin to rev-vdW-DF2, and RPBE has no dispersion, which can give a molecule a false barrier to landing. The model has only the film's own surface and buries free carbon only where a quantity says so, so it can miss the decomposition that ends a real window. It assumes that by-products never return, so that an uphill cycle can run, that a dose of Si or B limits itself, and that just one layer of a compound film can react in a cycle, and mixes freely. It also assumes that H and a co-reactant's own species don't crowd the precursor's, though in DFT's layers they do. Many windows rest on that, so a note gives rev-vdW-DF2's value with shared crowding where it differs. Each cycle has its own list of steps, whose choice can change a carbon-bearing precursor's growth hundreds of times, and decide whether there is any. A full layer can jam, since a step's products need their whole size in it, which can give a false lack of growth. Growth can be very sensitive to those sizes: making one residue 7% smaller cut one cycle's a hundredfold, and giving fragments that differ only in H their own sizes, in place of one, moved some onsets by over 200 K, in several functionals alike. Growth counts as the film's where it's near its composition, the precursor doesn't go on depositing with its residues, and no one foreign solid stays favoured, with over one atom a nm² of its foreign elements on the face, through all the doses (in unlimited growth, the precursor's) of the last cycle, or of most of the last ones where they swing. One usually is after some dose, so a real film may be impure. Growth doesn't count as self-limited where a longer dose of the precursor, or of a co-reactant with Al or Zn, was found to raise the deposit steeply, to several layers. All four functionals put every checked deposition from a halide, a carbonyl or RuO4 too far uphill, by about half of its enthalpy's mean size, so a lack of growth, or etching, may be false even where they agree. This model missed our pass mark against published processes (70% of each outcome right, and temperatures within 50 K, better than guessing their median and 75% in order). So did an earlier version, whose cases guided its changes. It ran at its own doses, on flat faces, and is fitted to no case, but wasn't built blind to any. Growth counted, self-limited or not, at any temperature that the paper tried, unless one foreign solid stayed favoured. The figures are rev-vdW-DF2's. Its new cases are too few for a pass. Of 6 processes that grew the metal, it grew it in 3, but all of those are just old cases with one more dose. In 6 that grew an oxide or a nitride, it grew no metal, but nothing else either. For 7 precursors, its temperatures of decomposition were a mean 219 K from the published ones (42% of the absolute temperature; +162 K with its sign), or 120 K (23%; +40 K) if their carbon can become graphite, against 85 K for guessing their median. Many of the published ones are only upper bounds, and one is disputed. On the old cases, which are no test of the changes, it grew the metal in 19 of the 24 that did (RPBE in 4, and rev-vdW-DF2 in 2 if every adsorbate crowds every other), and wrongly in 3 of the 11 that didn't. It was off by 78 K (16%; +58 K) in 18 lowest reported temperatures of growth, against 47 K for guessing, and by 267 K (50%; +255 K) in 8 of decomposition, or 126 K (24%; +37 K) with graphite, against 86 K. Temperatures outside 50 to 650 °C count as those ends, and without graphite 9 of the 15 precursors didn't decompose below 650 °C. Most of the processes that grew the metal burn the ligands of Ru, Rh or Ir, and none confirms the model's growth from a chloride, or of a silicide or an aluminide. The model also missed our pass mark on published processes for Co, Cu, Ni, Pt, W and four nitrides, with no silicide or aluminide among them. They were listed beforehand, but the model was then changed after runs on closely related cycles, and a few weren't calculated. In rev-vdW-DF2 it grew the metal in 13 of 15 that did (7 if every adsorbate crowds every other, and 4 in RPBE), though two of those were only a Cu precursor's own decomposition. The count stayed at 13 until more of nitrogen's steps were added, which made it 14, but that came after these results had been seen, so the gain is no test. It grew the metal in just 2 of 12 more that had been set aside as poorer tests. It grew a conducting nitride in 2 of 10 that did, and only from 450 °C. Of 28 that gave an oxide, another nitride or nothing, it wrongly grew the conductor in 11 (4 with that crowding), and nothing in 14. With O₂ or O₃ as the only co-reactant, all 12 processes of Co, Cu, Ni and W really gave oxides, but it gave the metal in 7. It was off by a mean 122 K (23% of the absolute temperature; +89 K with its sign) in 11 lowest reported temperatures of growth, most of all on the nitrides, against 79 K for guessing their median. In 11 temperatures of decomposition, many only bounds and none on Cu or Ni, it was off by 264 K (51%; +264 K), or 135 K (26%; +84 K) with graphite, against 66 K. Those figures count as 650 °C the 2 that didn't grow below that, and the 7 that didn't decompose (1 with graphite)."], "members": [{"member": "Ru(0001)", "note": "None up to 923 K in RPBE. With shared crowding, 848 K. The cycles already deposit from 473 K in rev-vdW-DF2 (solid C), 498 K in r²SCAN+rVV10 (solid C) and 473 K in optB88-vdW (solid C), and only the favouring of that solid keeps this from counting. How much of it would form wasn't calculated. At 350 °C rev-vdW-DF2 favours solid C after Ru(Me-amd)2(CO)2, by 1.01 eV an atom. The model keeps such atoms on top, for another dose to remove, so a real film may be less pure, or that solid. As the precursor lands, a ligand already lets go of much of its hold on the metal, so its binding includes that, and its first barriers aren't those of the whole molecule. Whether a search finds such a form is partly chance, and can make similar precursors' binding differ by over 2 eV. The precursor's carbon has no sink in the model's main runs, so any that stays shuts the face, and limits the growth by assumption. A lack of deposition by the precursor alone, or a window's upper end, is therefore no sign that it's stable. In the other limit, if its carbon can also become graphite with no barrier, which may be too easy, the precursor alone first goes on depositing at 175 °C in rev-vdW-DF2. Only bare C atoms and chains become graphite, so any other fragments can jam the face, and delay that by over 100 K.", "rev-vdW-DF2": 573.0, "r²SCAN+rVV10": 623.0, "optB88-vdW": 598.0}, {"member": "Ru(10-11)", "note": "None up to 923 K in RPBE. With shared crowding, 823 K. The cycles already deposit from 548 K in rev-vdW-DF2 (solid C), 573 K in r²SCAN+rVV10 (solid C) and 573 K in optB88-vdW (solid C), and only the favouring of that solid keeps this from counting. How much of it would form wasn't calculated. At 375 °C rev-vdW-DF2 favours solid C after Ru(Me-amd)2(CO)2, by 0.79 eV an atom. The model keeps such atoms on top, for another dose to remove, so a real film may be less pure, or that solid. As the precursor lands, a ligand already lets go of much of its hold on the metal, so its binding includes that, and its first barriers aren't those of the whole molecule. Whether a search finds such a form is partly chance, and can make similar precursors' binding differ by over 2 eV. The precursor's carbon has no sink in the model's main runs, so any that stays shuts the face, and limits the growth by assumption. A lack of deposition by the precursor alone, or a window's upper end, is therefore no sign that it's stable. In the other limit, if its carbon can also become graphite with no barrier, which may be too easy, the precursor alone first goes on depositing at 125 °C in rev-vdW-DF2. Only bare C atoms and chains become graphite, so any other fragments can jam the face, and delay that by over 100 K.", "rev-vdW-DF2": 623.0, "r²SCAN+rVV10": 648.0, "optB88-vdW": 648.0}, {"member": "Ru(10-15)", "note": "With shared crowding, 873 K. The cycles already deposit from 348 K in rev-vdW-DF2 (solid C), 698 K in r²SCAN+rVV10 (solid C) and 323 K in optB88-vdW (solid C), and only the favouring of that solid keeps this from counting. How much of it would form wasn't calculated. In the model all sites are alike, and each fragment and top has the best place that was found, so on this face every site can act as the step's edge, and the terraces have no paths of their own. As the precursor lands, a ligand already lets go of much of its hold on the metal, so its binding includes that, and its first barriers aren't those of the whole molecule. Whether a search finds such a form is partly chance, and can make similar precursors' binding differ by over 2 eV. The precursor's carbon has no sink in the model's main runs, so any that stays shuts the face, and limits the growth by assumption. A lack of deposition by the precursor alone, or a window's upper end, is therefore no sign that it's stable. In the other limit, if its carbon can also become graphite with no barrier, which may be too easy, the precursor alone first goes on depositing at 125 °C in rev-vdW-DF2. Only bare C atoms and chains become graphite, so any other fragments can jam the face, and delay that by over 100 K. Growth counts as self-limited at 375 to 650 °C in rev-vdW-DF2; 75 to 125 and 325 to 650 °C in optB88-vdW; 275 to 650 °C in RPBE, though it's unlimited at a lower temperature. Only thresholds tell the two apart, so it may still rise in step with the dose. At 125 °C in optB88-vdW the cycles don't settle, but swing, and their mean is given. Such swings need the model's uniform layer, and may not be real.", "rev-vdW-DF2": 723.0, "r²SCAN+rVV10": 748.0, "optB88-vdW": 723.0, "RPBE": 398.0}], "agreement": {"margin": 25.0, "all methods but RPBE": {"on_each_member's_sign": {"agree": 3, "disagree": 0}, "on_each_pair's_order": {"agree": 2, "disagree": 0, "too_close_to_tell": 1}}, "all methods": {"on_each_member's_sign": {"agree": 3, "disagree": 0}, "on_each_pair's_order": {"agree": 2, "disagree": 0, "too_close_to_tell": 1}}, "r²SCAN+rVV10 against rev-vdW-DF2": {"on_each_member's_sign": {"agree": 3, "disagree": 0}, "on_each_pair's_order": {"agree": 2, "disagree": 0, "too_close_to_tell": 1}, "mean_difference": 33.3, "mean_absolute_difference_as_percent_of_the_mean_size": 5.2, "mean_absolute_difference_in_changes_between_members_as_percent_of_their_mean_size": 16.7}, "optB88-vdW against rev-vdW-DF2": {"on_each_member's_sign": {"agree": 3, "disagree": 0}, "on_each_pair's_order": {"agree": 3, "disagree": 0}, "mean_difference": 16.7, "mean_absolute_difference_as_percent_of_the_mean_size": 2.6, "mean_absolute_difference_in_changes_between_members_as_percent_of_their_mean_size": 16.7}}}, {"quantity": "the lowest temperature at which one dose of the precursor by itself leaves a C atom a nm² in broken ligands, in K", "methods_and_checks": ["Our own mean-field simulations of thermal ALD on one face of the film, every 25 °C from 50 to 650 °C, with rate constants from plane-wave DFT: rev-vdW-DF2's structures and vibrations, and each functional's single points. Doses are 10 Pa of the precursor for 2 s and 100 Pa of each co-reactant for 10 s. optB88-vdW is close kin to rev-vdW-DF2, and RPBE has no dispersion, which can give a molecule a false barrier to landing. The model has only the film's own surface and buries free carbon only where a quantity says so, so it can miss the decomposition that ends a real window. It assumes that by-products never return, so that an uphill cycle can run, that a dose of Si or B limits itself, and that just one layer of a compound film can react in a cycle, and mixes freely. It also assumes that H and a co-reactant's own species don't crowd the precursor's, though in DFT's layers they do. Many windows rest on that, so a note gives rev-vdW-DF2's value with shared crowding where it differs. Each cycle has its own list of steps, whose choice can change a carbon-bearing precursor's growth hundreds of times, and decide whether there is any. A full layer can jam, since a step's products need their whole size in it, which can give a false lack of growth. Growth can be very sensitive to those sizes: making one residue 7% smaller cut one cycle's a hundredfold, and giving fragments that differ only in H their own sizes, in place of one, moved some onsets by over 200 K, in several functionals alike. Growth counts as the film's where it's near its composition, the precursor doesn't go on depositing with its residues, and no one foreign solid stays favoured, with over one atom a nm² of its foreign elements on the face, through all the doses (in unlimited growth, the precursor's) of the last cycle, or of most of the last ones where they swing. One usually is after some dose, so a real film may be impure. Growth doesn't count as self-limited where a longer dose of the precursor, or of a co-reactant with Al or Zn, was found to raise the deposit steeply, to several layers. All four functionals put every checked deposition from a halide, a carbonyl or RuO4 too far uphill, by about half of its enthalpy's mean size, so a lack of growth, or etching, may be false even where they agree. This model missed our pass mark against published processes (70% of each outcome right, and temperatures within 50 K, better than guessing their median and 75% in order). So did an earlier version, whose cases guided its changes. It ran at its own doses, on flat faces, and is fitted to no case, but wasn't built blind to any. Growth counted, self-limited or not, at any temperature that the paper tried, unless one foreign solid stayed favoured. The figures are rev-vdW-DF2's. Its new cases are too few for a pass. Of 6 processes that grew the metal, it grew it in 3, but all of those are just old cases with one more dose. In 6 that grew an oxide or a nitride, it grew no metal, but nothing else either. For 7 precursors, its temperatures of decomposition were a mean 219 K from the published ones (42% of the absolute temperature; +162 K with its sign), or 120 K (23%; +40 K) if their carbon can become graphite, against 85 K for guessing their median. Many of the published ones are only upper bounds, and one is disputed. On the old cases, which are no test of the changes, it grew the metal in 19 of the 24 that did (RPBE in 4, and rev-vdW-DF2 in 2 if every adsorbate crowds every other), and wrongly in 3 of the 11 that didn't. It was off by 78 K (16%; +58 K) in 18 lowest reported temperatures of growth, against 47 K for guessing, and by 267 K (50%; +255 K) in 8 of decomposition, or 126 K (24%; +37 K) with graphite, against 86 K. Temperatures outside 50 to 650 °C count as those ends, and without graphite 9 of the 15 precursors didn't decompose below 650 °C. Most of the processes that grew the metal burn the ligands of Ru, Rh or Ir, and none confirms the model's growth from a chloride, or of a silicide or an aluminide. The model also missed our pass mark on published processes for Co, Cu, Ni, Pt, W and four nitrides, with no silicide or aluminide among them. They were listed beforehand, but the model was then changed after runs on closely related cycles, and a few weren't calculated. In rev-vdW-DF2 it grew the metal in 13 of 15 that did (7 if every adsorbate crowds every other, and 4 in RPBE), though two of those were only a Cu precursor's own decomposition. The count stayed at 13 until more of nitrogen's steps were added, which made it 14, but that came after these results had been seen, so the gain is no test. It grew the metal in just 2 of 12 more that had been set aside as poorer tests. It grew a conducting nitride in 2 of 10 that did, and only from 450 °C. Of 28 that gave an oxide, another nitride or nothing, it wrongly grew the conductor in 11 (4 with that crowding), and nothing in 14. With O₂ or O₃ as the only co-reactant, all 12 processes of Co, Cu, Ni and W really gave oxides, but it gave the metal in 7. It was off by a mean 122 K (23% of the absolute temperature; +89 K with its sign) in 11 lowest reported temperatures of growth, most of all on the nitrides, against 79 K for guessing their median. In 11 temperatures of decomposition, many only bounds and none on Cu or Ni, it was off by 264 K (51%; +264 K), or 135 K (26%; +84 K) with graphite, against 66 K. Those figures count as 650 °C the 2 that didn't grow below that, and the 7 that didn't decompose (1 with graphite)."], "members": [{"member": "Ru(0001)", "note": "Perhaps lower in rev-vdW-DF2, r²SCAN+rVV10, optB88-vdW and RPBE. As the precursor lands, a ligand already lets go of much of its hold on the metal, so its binding includes that, and its first barriers aren't those of the whole molecule. Whether a search finds such a form is partly chance, and can make similar precursors' binding differ by over 2 eV. The precursor's carbon has no sink in the model's main runs, so any that stays shuts the face, and limits the growth by assumption. A lack of deposition by the precursor alone, or a window's upper end, is therefore no sign that it's stable. In the other limit, if its carbon can also become graphite with no barrier, which may be too easy, the precursor alone first goes on depositing at 175 °C in rev-vdW-DF2. Only bare C atoms and chains become graphite, so any other fragments can jam the face, and delay that by over 100 K.", "rev-vdW-DF2": 323.0, "r²SCAN+rVV10": 323.0, "optB88-vdW": 323.0, "RPBE": 323.0}, {"member": "Ru(10-11)", "note": "Perhaps lower in rev-vdW-DF2, r²SCAN+rVV10, optB88-vdW and RPBE. As the precursor lands, a ligand already lets go of much of its hold on the metal, so its binding includes that, and its first barriers aren't those of the whole molecule. Whether a search finds such a form is partly chance, and can make similar precursors' binding differ by over 2 eV. The precursor's carbon has no sink in the model's main runs, so any that stays shuts the face, and limits the growth by assumption. A lack of deposition by the precursor alone, or a window's upper end, is therefore no sign that it's stable. In the other limit, if its carbon can also become graphite with no barrier, which may be too easy, the precursor alone first goes on depositing at 125 °C in rev-vdW-DF2. Only bare C atoms and chains become graphite, so any other fragments can jam the face, and delay that by over 100 K.", "rev-vdW-DF2": 323.0, "r²SCAN+rVV10": 323.0, "optB88-vdW": 323.0, "RPBE": 323.0}, {"member": "Ru(10-15)", "note": "Perhaps lower in rev-vdW-DF2, r²SCAN+rVV10, optB88-vdW and RPBE. In the model all sites are alike, and each fragment and top has the best place that was found, so on this face every site can act as the step's edge, and the terraces have no paths of their own. As the precursor lands, a ligand already lets go of much of its hold on the metal, so its binding includes that, and its first barriers aren't those of the whole molecule. Whether a search finds such a form is partly chance, and can make similar precursors' binding differ by over 2 eV. The precursor's carbon has no sink in the model's main runs, so any that stays shuts the face, and limits the growth by assumption. A lack of deposition by the precursor alone, or a window's upper end, is therefore no sign that it's stable. In the other limit, if its carbon can also become graphite with no barrier, which may be too easy, the precursor alone first goes on depositing at 125 °C in rev-vdW-DF2. Only bare C atoms and chains become graphite, so any other fragments can jam the face, and delay that by over 100 K.", "rev-vdW-DF2": 323.0, "r²SCAN+rVV10": 323.0, "optB88-vdW": 323.0, "RPBE": 323.0}], "agreement": {"margin": 25.0, "all methods but RPBE": {"on_each_member's_sign": {"agree": 3, "disagree": 0}, "on_each_pair's_order": {"agree": 0, "disagree": 0, "too_close_to_tell": 3}}, "all methods": {"on_each_member's_sign": {"agree": 3, "disagree": 0}, "on_each_pair's_order": {"agree": 0, "disagree": 0, "too_close_to_tell": 3}}, "r²SCAN+rVV10 against rev-vdW-DF2": {"on_each_member's_sign": {"agree": 3, "disagree": 0}, "on_each_pair's_order": {"agree": 0, "disagree": 0, "too_close_to_tell": 3}, "mean_difference": 0.0, "mean_absolute_difference_as_percent_of_the_mean_size": 0.0, "mean_absolute_difference_in_changes_between_members_as_percent_of_their_mean_size": null}, "optB88-vdW against rev-vdW-DF2": {"on_each_member's_sign": {"agree": 3, "disagree": 0}, "on_each_pair's_order": {"agree": 0, "disagree": 0, "too_close_to_tell": 3}, "mean_difference": 0.0, "mean_absolute_difference_as_percent_of_the_mean_size": 0.0, "mean_absolute_difference_in_changes_between_members_as_percent_of_their_mean_size": null}, "RPBE against rev-vdW-DF2": {"on_each_member's_sign": {"agree": 3, "disagree": 0}, "on_each_pair's_order": {"agree": 0, "disagree": 0, "too_close_to_tell": 3}, "mean_difference": 0.0, "mean_absolute_difference_as_percent_of_the_mean_size": 0.0, "mean_absolute_difference_in_changes_between_members_as_percent_of_their_mean_size": null}}}, {"quantity": "the lowest temperature at which the precursor by itself goes on depositing if its carbon can also become graphite with no barrier, in K", "methods_and_checks": ["Our own mean-field simulations of thermal ALD on one face of the film, every 25 °C from 50 to 650 °C, with rate constants from plane-wave DFT: rev-vdW-DF2's structures and vibrations, and each functional's single points. Doses are 10 Pa of the precursor for 2 s and 100 Pa of each co-reactant for 10 s. optB88-vdW is close kin to rev-vdW-DF2, and RPBE has no dispersion, which can give a molecule a false barrier to landing. The model has only the film's own surface and buries free carbon only where a quantity says so, so it can miss the decomposition that ends a real window. It assumes that by-products never return, so that an uphill cycle can run, that a dose of Si or B limits itself, and that just one layer of a compound film can react in a cycle, and mixes freely. It also assumes that H and a co-reactant's own species don't crowd the precursor's, though in DFT's layers they do. Many windows rest on that, so a note gives rev-vdW-DF2's value with shared crowding where it differs. Each cycle has its own list of steps, whose choice can change a carbon-bearing precursor's growth hundreds of times, and decide whether there is any. A full layer can jam, since a step's products need their whole size in it, which can give a false lack of growth. Growth can be very sensitive to those sizes: making one residue 7% smaller cut one cycle's a hundredfold, and giving fragments that differ only in H their own sizes, in place of one, moved some onsets by over 200 K, in several functionals alike. Growth counts as the film's where it's near its composition, the precursor doesn't go on depositing with its residues, and no one foreign solid stays favoured, with over one atom a nm² of its foreign elements on the face, through all the doses (in unlimited growth, the precursor's) of the last cycle, or of most of the last ones where they swing. One usually is after some dose, so a real film may be impure. Growth doesn't count as self-limited where a longer dose of the precursor, or of a co-reactant with Al or Zn, was found to raise the deposit steeply, to several layers. All four functionals put every checked deposition from a halide, a carbonyl or RuO4 too far uphill, by about half of its enthalpy's mean size, so a lack of growth, or etching, may be false even where they agree. This model missed our pass mark against published processes (70% of each outcome right, and temperatures within 50 K, better than guessing their median and 75% in order). So did an earlier version, whose cases guided its changes. It ran at its own doses, on flat faces, and is fitted to no case, but wasn't built blind to any. Growth counted, self-limited or not, at any temperature that the paper tried, unless one foreign solid stayed favoured. The figures are rev-vdW-DF2's. Its new cases are too few for a pass. Of 6 processes that grew the metal, it grew it in 3, but all of those are just old cases with one more dose. In 6 that grew an oxide or a nitride, it grew no metal, but nothing else either. For 7 precursors, its temperatures of decomposition were a mean 219 K from the published ones (42% of the absolute temperature; +162 K with its sign), or 120 K (23%; +40 K) if their carbon can become graphite, against 85 K for guessing their median. Many of the published ones are only upper bounds, and one is disputed. On the old cases, which are no test of the changes, it grew the metal in 19 of the 24 that did (RPBE in 4, and rev-vdW-DF2 in 2 if every adsorbate crowds every other), and wrongly in 3 of the 11 that didn't. It was off by 78 K (16%; +58 K) in 18 lowest reported temperatures of growth, against 47 K for guessing, and by 267 K (50%; +255 K) in 8 of decomposition, or 126 K (24%; +37 K) with graphite, against 86 K. Temperatures outside 50 to 650 °C count as those ends, and without graphite 9 of the 15 precursors didn't decompose below 650 °C. Most of the processes that grew the metal burn the ligands of Ru, Rh or Ir, and none confirms the model's growth from a chloride, or of a silicide or an aluminide. The model also missed our pass mark on published processes for Co, Cu, Ni, Pt, W and four nitrides, with no silicide or aluminide among them. They were listed beforehand, but the model was then changed after runs on closely related cycles, and a few weren't calculated. In rev-vdW-DF2 it grew the metal in 13 of 15 that did (7 if every adsorbate crowds every other, and 4 in RPBE), though two of those were only a Cu precursor's own decomposition. The count stayed at 13 until more of nitrogen's steps were added, which made it 14, but that came after these results had been seen, so the gain is no test. It grew the metal in just 2 of 12 more that had been set aside as poorer tests. It grew a conducting nitride in 2 of 10 that did, and only from 450 °C. Of 28 that gave an oxide, another nitride or nothing, it wrongly grew the conductor in 11 (4 with that crowding), and nothing in 14. With O₂ or O₃ as the only co-reactant, all 12 processes of Co, Cu, Ni and W really gave oxides, but it gave the metal in 7. It was off by a mean 122 K (23% of the absolute temperature; +89 K with its sign) in 11 lowest reported temperatures of growth, most of all on the nitrides, against 79 K for guessing their median. In 11 temperatures of decomposition, many only bounds and none on Cu or Ni, it was off by 264 K (51%; +264 K), or 135 K (26%; +84 K) with graphite, against 66 K. Those figures count as 650 °C the 2 that didn't grow below that, and the 7 that didn't decompose (1 with graphite)."], "members": [{"member": "Ru(0001)", "note": "No temperature can be given in RPBE. As the precursor lands, a ligand already lets go of much of its hold on the metal, so its binding includes that, and its first barriers aren't those of the whole molecule. Whether a search finds such a form is partly chance, and can make similar precursors' binding differ by over 2 eV. The precursor's carbon has no sink in the model's main runs, so any that stays shuts the face, and limits the growth by assumption. A lack of deposition by the precursor alone, or a window's upper end, is therefore no sign that it's stable. In the other limit, if its carbon can also become graphite with no barrier, which may be too easy, the precursor alone first goes on depositing at 175 °C in rev-vdW-DF2. Only bare C atoms and chains become graphite, so any other fragments can jam the face, and delay that by over 100 K.", "rev-vdW-DF2": 448.0, "r²SCAN+rVV10": 473.0, "optB88-vdW": 448.0}, {"member": "Ru(10-11)", "note": "No temperature can be given in RPBE. With shared crowding, 423 K. As the precursor lands, a ligand already lets go of much of its hold on the metal, so its binding includes that, and its first barriers aren't those of the whole molecule. Whether a search finds such a form is partly chance, and can make similar precursors' binding differ by over 2 eV. The precursor's carbon has no sink in the model's main runs, so any that stays shuts the face, and limits the growth by assumption. A lack of deposition by the precursor alone, or a window's upper end, is therefore no sign that it's stable. In the other limit, if its carbon can also become graphite with no barrier, which may be too easy, the precursor alone first goes on depositing at 125 °C in rev-vdW-DF2. Only bare C atoms and chains become graphite, so any other fragments can jam the face, and delay that by over 100 K.", "rev-vdW-DF2": 398.0, "r²SCAN+rVV10": 448.0, "optB88-vdW": 398.0}, {"member": "Ru(10-15)", "note": "With shared crowding, 348 K. In the model all sites are alike, and each fragment and top has the best place that was found, so on this face every site can act as the step's edge, and the terraces have no paths of their own. As the precursor lands, a ligand already lets go of much of its hold on the metal, so its binding includes that, and its first barriers aren't those of the whole molecule. Whether a search finds such a form is partly chance, and can make similar precursors' binding differ by over 2 eV. The precursor's carbon has no sink in the model's main runs, so any that stays shuts the face, and limits the growth by assumption. A lack of deposition by the precursor alone, or a window's upper end, is therefore no sign that it's stable. In the other limit, if its carbon can also become graphite with no barrier, which may be too easy, the precursor alone first goes on depositing at 125 °C in rev-vdW-DF2. Only bare C atoms and chains become graphite, so any other fragments can jam the face, and delay that by over 100 K.", "rev-vdW-DF2": 398.0, "r²SCAN+rVV10": 423.0, "optB88-vdW": 448.0, "RPBE": 398.0}], "agreement": {"margin": 25.0, "all methods but RPBE": {"on_each_member's_sign": {"agree": 3, "disagree": 0}, "on_each_pair's_order": {"agree": 0, "disagree": 0, "too_close_to_tell": 3}}, "all methods": {"on_each_member's_sign": {"agree": 3, "disagree": 0}, "on_each_pair's_order": {"agree": 0, "disagree": 0, "too_close_to_tell": 3}}, "r²SCAN+rVV10 against rev-vdW-DF2": {"on_each_member's_sign": {"agree": 3, "disagree": 0}, "on_each_pair's_order": {"agree": 1, "disagree": 0, "too_close_to_tell": 2}, "mean_difference": 33.3, "mean_absolute_difference_as_percent_of_the_mean_size": 8.0, "mean_absolute_difference_in_changes_between_members_as_percent_of_their_mean_size": 50.0}, "optB88-vdW against rev-vdW-DF2": {"on_each_member's_sign": {"agree": 3, "disagree": 0}, "on_each_pair's_order": {"agree": 1, "disagree": 0, "too_close_to_tell": 2}, "mean_difference": 16.7, "mean_absolute_difference_as_percent_of_the_mean_size": 4.0, "mean_absolute_difference_in_changes_between_members_as_percent_of_their_mean_size": 100.0}}}, {"quantity": "the width of the film's window of self-limited growth up to 400 °C, in K (25 for each temperature in it)", "methods_and_checks": ["Our own mean-field simulations of thermal ALD on one face of the film, every 25 °C from 50 to 650 °C, with rate constants from plane-wave DFT: rev-vdW-DF2's structures and vibrations, and each functional's single points. Doses are 10 Pa of the precursor for 2 s and 100 Pa of each co-reactant for 10 s. optB88-vdW is close kin to rev-vdW-DF2, and RPBE has no dispersion, which can give a molecule a false barrier to landing. The model has only the film's own surface and buries free carbon only where a quantity says so, so it can miss the decomposition that ends a real window. It assumes that by-products never return, so that an uphill cycle can run, that a dose of Si or B limits itself, and that just one layer of a compound film can react in a cycle, and mixes freely. It also assumes that H and a co-reactant's own species don't crowd the precursor's, though in DFT's layers they do. Many windows rest on that, so a note gives rev-vdW-DF2's value with shared crowding where it differs. Each cycle has its own list of steps, whose choice can change a carbon-bearing precursor's growth hundreds of times, and decide whether there is any. A full layer can jam, since a step's products need their whole size in it, which can give a false lack of growth. Growth can be very sensitive to those sizes: making one residue 7% smaller cut one cycle's a hundredfold, and giving fragments that differ only in H their own sizes, in place of one, moved some onsets by over 200 K, in several functionals alike. Growth counts as the film's where it's near its composition, the precursor doesn't go on depositing with its residues, and no one foreign solid stays favoured, with over one atom a nm² of its foreign elements on the face, through all the doses (in unlimited growth, the precursor's) of the last cycle, or of most of the last ones where they swing. One usually is after some dose, so a real film may be impure. Growth doesn't count as self-limited where a longer dose of the precursor, or of a co-reactant with Al or Zn, was found to raise the deposit steeply, to several layers. All four functionals put every checked deposition from a halide, a carbonyl or RuO4 too far uphill, by about half of its enthalpy's mean size, so a lack of growth, or etching, may be false even where they agree. This model missed our pass mark against published processes (70% of each outcome right, and temperatures within 50 K, better than guessing their median and 75% in order). So did an earlier version, whose cases guided its changes. It ran at its own doses, on flat faces, and is fitted to no case, but wasn't built blind to any. Growth counted, self-limited or not, at any temperature that the paper tried, unless one foreign solid stayed favoured. The figures are rev-vdW-DF2's. Its new cases are too few for a pass. Of 6 processes that grew the metal, it grew it in 3, but all of those are just old cases with one more dose. In 6 that grew an oxide or a nitride, it grew no metal, but nothing else either. For 7 precursors, its temperatures of decomposition were a mean 219 K from the published ones (42% of the absolute temperature; +162 K with its sign), or 120 K (23%; +40 K) if their carbon can become graphite, against 85 K for guessing their median. Many of the published ones are only upper bounds, and one is disputed. On the old cases, which are no test of the changes, it grew the metal in 19 of the 24 that did (RPBE in 4, and rev-vdW-DF2 in 2 if every adsorbate crowds every other), and wrongly in 3 of the 11 that didn't. It was off by 78 K (16%; +58 K) in 18 lowest reported temperatures of growth, against 47 K for guessing, and by 267 K (50%; +255 K) in 8 of decomposition, or 126 K (24%; +37 K) with graphite, against 86 K. Temperatures outside 50 to 650 °C count as those ends, and without graphite 9 of the 15 precursors didn't decompose below 650 °C. Most of the processes that grew the metal burn the ligands of Ru, Rh or Ir, and none confirms the model's growth from a chloride, or of a silicide or an aluminide. The model also missed our pass mark on published processes for Co, Cu, Ni, Pt, W and four nitrides, with no silicide or aluminide among them. They were listed beforehand, but the model was then changed after runs on closely related cycles, and a few weren't calculated. In rev-vdW-DF2 it grew the metal in 13 of 15 that did (7 if every adsorbate crowds every other, and 4 in RPBE), though two of those were only a Cu precursor's own decomposition. The count stayed at 13 until more of nitrogen's steps were added, which made it 14, but that came after these results had been seen, so the gain is no test. It grew the metal in just 2 of 12 more that had been set aside as poorer tests. It grew a conducting nitride in 2 of 10 that did, and only from 450 °C. Of 28 that gave an oxide, another nitride or nothing, it wrongly grew the conductor in 11 (4 with that crowding), and nothing in 14. With O₂ or O₃ as the only co-reactant, all 12 processes of Co, Cu, Ni and W really gave oxides, but it gave the metal in 7. It was off by a mean 122 K (23% of the absolute temperature; +89 K with its sign) in 11 lowest reported temperatures of growth, most of all on the nitrides, against 79 K for guessing their median. In 11 temperatures of decomposition, many only bounds and none on Cu or Ni, it was off by 264 K (51%; +264 K), or 135 K (26%; +84 K) with graphite, against 66 K. Those figures count as 650 °C the 2 that didn't grow below that, and the 7 that didn't decompose (1 with graphite)."], "members": [{"member": "Ru(0001)", "note": "With shared crowding, 0 K. The precursor's own deposition leaves 0 K of rev-vdW-DF2's window if its carbon can also become graphite with no barrier. At 350 °C rev-vdW-DF2 favours solid C after Ru(Me-amd)2(CO)2, by 1.01 eV an atom. The model keeps such atoms on top, for another dose to remove, so a real film may be less pure, or that solid. As the precursor lands, a ligand already lets go of much of its hold on the metal, so its binding includes that, and its first barriers aren't those of the whole molecule. Whether a search finds such a form is partly chance, and can make similar precursors' binding differ by over 2 eV. The precursor's carbon has no sink in the model's main runs, so any that stays shuts the face, and limits the growth by assumption. A lack of deposition by the precursor alone, or a window's upper end, is therefore no sign that it's stable. In the other limit, if its carbon can also become graphite with no barrier, which may be too easy, the precursor alone first goes on depositing at 175 °C in rev-vdW-DF2. Only bare C atoms and chains become graphite, so any other fragments can jam the face, and delay that by over 100 K.", "rev-vdW-DF2": 125.0, "r²SCAN+rVV10": 75.0, "optB88-vdW": 100.0, "RPBE": 0.0}, {"member": "Ru(10-11)", "note": "With shared crowding, 0 K. The precursor's own deposition leaves 0 K of rev-vdW-DF2's window if its carbon can also become graphite with no barrier. At 375 °C rev-vdW-DF2 favours solid C after Ru(Me-amd)2(CO)2, by 0.79 eV an atom. The model keeps such atoms on top, for another dose to remove, so a real film may be less pure, or that solid. As the precursor lands, a ligand already lets go of much of its hold on the metal, so its binding includes that, and its first barriers aren't those of the whole molecule. Whether a search finds such a form is partly chance, and can make similar precursors' binding differ by over 2 eV. The precursor's carbon has no sink in the model's main runs, so any that stays shuts the face, and limits the growth by assumption. A lack of deposition by the precursor alone, or a window's upper end, is therefore no sign that it's stable. In the other limit, if its carbon can also become graphite with no barrier, which may be too easy, the precursor alone first goes on depositing at 125 °C in rev-vdW-DF2. Only bare C atoms and chains become graphite, so any other fragments can jam the face, and delay that by over 100 K.", "rev-vdW-DF2": 75.0, "r²SCAN+rVV10": 50.0, "optB88-vdW": 50.0, "RPBE": 0.0}, {"member": "Ru(10-15)", "note": "In the model all sites are alike, and each fragment and top has the best place that was found, so on this face every site can act as the step's edge, and the terraces have no paths of their own. As the precursor lands, a ligand already lets go of much of its hold on the metal, so its binding includes that, and its first barriers aren't those of the whole molecule. Whether a search finds such a form is partly chance, and can make similar precursors' binding differ by over 2 eV. The precursor's carbon has no sink in the model's main runs, so any that stays shuts the face, and limits the growth by assumption. A lack of deposition by the precursor alone, or a window's upper end, is therefore no sign that it's stable. In the other limit, if its carbon can also become graphite with no barrier, which may be too easy, the precursor alone first goes on depositing at 125 °C in rev-vdW-DF2. Only bare C atoms and chains become graphite, so any other fragments can jam the face, and delay that by over 100 K. Growth counts as self-limited at 375 to 650 °C in rev-vdW-DF2; 75 to 125 and 325 to 650 °C in optB88-vdW; 275 to 650 °C in RPBE, though it's unlimited at a lower temperature. Only thresholds tell the two apart, so it may still rise in step with the dose. At 125 °C in optB88-vdW the cycles don't settle, but swing, and their mean is given. Such swings need the model's uniform layer, and may not be real.", "rev-vdW-DF2": 0.0, "r²SCAN+rVV10": 0.0, "optB88-vdW": 0.0, "RPBE": 150.0}], "agreement": {"margin": 25.0, "all methods but RPBE": {"on_each_member's_sign": {"agree": 2, "disagree": 0, "too_close_to_tell": 1}, "on_each_pair's_order": {"agree": 2, "disagree": 0, "too_close_to_tell": 1}}, "all methods": {"on_each_member's_sign": {"agree": 0, "disagree": 0, "too_close_to_tell": 3}, "on_each_pair's_order": {"agree": 0, "disagree": 2, "too_close_to_tell": 1}}, "r²SCAN+rVV10 against rev-vdW-DF2": {"on_each_member's_sign": {"agree": 2, "disagree": 0, "too_close_to_tell": 1}, "on_each_pair's_order": {"agree": 2, "disagree": 0, "too_close_to_tell": 1}, "mean_difference": -25.0, "mean_absolute_difference_as_percent_of_the_mean_size": 37.5, "mean_absolute_difference_in_changes_between_members_as_percent_of_their_mean_size": 40.0}, "optB88-vdW against rev-vdW-DF2": {"on_each_member's_sign": {"agree": 2, "disagree": 0, "too_close_to_tell": 1}, "on_each_pair's_order": {"agree": 3, "disagree": 0}, "mean_difference": -16.7, "mean_absolute_difference_as_percent_of_the_mean_size": 25.0, "mean_absolute_difference_in_changes_between_members_as_percent_of_their_mean_size": 20.0}, "RPBE against rev-vdW-DF2": {"on_each_member's_sign": {"agree": 0, "disagree": 0, "too_close_to_tell": 3}, "on_each_pair's_order": {"agree": 0, "disagree": 2, "too_close_to_tell": 1}, "mean_difference": -16.7, "mean_absolute_difference_as_percent_of_the_mean_size": 175.0, "mean_absolute_difference_in_changes_between_members_as_percent_of_their_mean_size": 220.0}}}]}